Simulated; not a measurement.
{"material": "P-62m Pd₂Si(0001) on P-3m1 HfSe₂(0001)", "family": "metals on semiconductors and insulators", "design": {"substrate": "HfSe2", "film": "Pd2Si", "fit": 1}, "method": "One abrupt interface between two stoichiometric slabs in vacuum, at 0 K, with the film strained to the substrate. Indices are on the axes of each space group's standard setting. Each crystal was relaxed beforehand in r²SCAN+rVV10 in VASP. The learned potential PET-MAD ranked its faces and endings, and with D3 chose the arrangement, and but for magnetic metals and some other magnets set the film's thinning and inner displacements and each slab's far face, which DFT holds as they are. r²SCAN+rVV10 in our DFT code (PAW, 480 eV, dipole correction) relaxed up to 6 Å on each side of the interface, and the same atoms of each slab alone, for up to three pairs of endings. The values are those of the pair with the highest work of separation less the cost of its two cuts, which is the potential's less what the bare slabs gain in DFT. Band edges are those of the unstrained bulk crystals in HSE06, plus any spin–orbit shift from r²SCAN in VASP, lined up by the atoms' potentials in each slab's middle, and followed to the interface along any field there.", "check_against_measurements": {"summary": "The barriers were compared with published measurements on 249 pairs, whatever face was measured and with a pair's two barriers related by its measured gap, and were 0.45 eV off for electrons and 0.53 for holes (root mean square), with the largest misses on wide gaps. Their differences between two substrates under one metal beat predicting none, though for electrons only narrowly without the gaps of over 5 eV, but those between two metals on one substrate didn't: they were 0.44 eV off against 0.38, though 70% of those measured at 0.2 eV or more had the right sign. The works were compared with those of 62 pairs, mostly from liquid drops on ceramics or glass and then raised by 28% (the median by which the solid metals' calculated surface energies exceed their liquids' measured surface tensions), and were 0.76 J/m² too high on average, most of all on nitrides, SiC and diamond, and their differences were worse than predicting none (1.04 against 0.54 J/m²). The dipole is unchecked. Where two metals' barriers were calculated to differ by 0.65 eV or more, the measured difference was typically a third of that, so a ranking of metals is the calculation's, and may not hold in real contacts. The 25 electron barriers that were calculated at 0.6 eV or less, with 1.5 eV or more for holes, were 0.5 eV too low on average. About a fifth of the library was added after this comparison: most of its magnets, ordered alloys and semimetals, every crystal of over 24 atoms, and those with Pr, Nd or a noble gas. Eleven electron barriers with those metals, seven of them Cr's, were then 0.77 eV off, or 0.43 without Cr on BN, which was 2.2 eV too low. Three more were stopped unfinished.", "properties": {"electron barrier": {"bar": "missed, with an error in a change of substrate of 0.63 eV, against a bar of 0.40 and 1.31 for predicting no change", "least_change_taken_as_resolved": "0.65 eV"}, "hole barrier": {"bar": "missed, with an error in a change of substrate of 0.80 eV, against a bar of 0.40 and 1.71 for predicting no change", "least_change_taken_as_resolved": "0.8 eV"}}, "failed": {"a barrier's change between two metals on one substrate": "an error of 0.44 eV, against a bar of 0.40 and 0.38 for predicting no change", "work of separation": "an error in a change of 1.04 J/m², against a bar of 0.45 and 0.54 for predicting no change"}}, "known_limit": "Against measurements of liquid metals on crystals with a gap, this method's works of separation did worse than predicting no change. They are those of ideal, clean faces, and can be many times the measured ones, above all on diamond, SiC and nitrides.", "warnings": ["Nothing tests how far the two crystals would react in time, or whether this interface could be grown. Other faces, endings or oxygen contents can give very different values."], "caution": "Some of these results are doubtful; see the notes after them.", "substrate": {"formula": "HfSe2", "space_group": "P-3m1", "lattice_lengths_A": [3.755, 3.755, 6.19], "face": "(0001)", "cells_in_the_ending": 1, "outer_planes_before_relaxing": "Se, Hf at 1.6 Å", "on_the_relaxed_bare_face": "each element's outermost atom lies at a depth of 0.0 Å for Se and 1.6 Å for Hf", "hse06_gap_eV": 1.0, "r2scan_rvv10_gap_without_spin_orbit_coupling_eV": 0.78, "spin_orbit_coupling_included": true, "bare_ionisation_energy_eV": 5.86, "bare_electron_affinity_eV": 4.87}, "film": {"formula": "Pd2Si", "space_group": "P-62m", "lattice_lengths_A": [6.466, 6.466, 3.492], "face": "(0001)", "cells_in_the_ending": 1, "outer_planes_before_relaxing": "Pd₃Si₂, Pd₃Si at 1.7 Å", "on_the_relaxed_bare_face": "each element's outermost atom lies at a depth of 0.0 Å for Pd and 0.3 Å for Si", "note": "The lattice lengths are the unstrained crystal's, and the bare levels the strained film's.", "bare_work_function_eV": 4.53}, "fit": "1 cell of Pd₂Si(0001) on 3 of HfSe₂(0001), with [11-20] along [1-100], in 36.6 Å² and 72 atoms; the film is strained by +0.6% and +0.6% in the plane and −1.0% along its normal", "values": {"electron_barrier_eV": 0.18, "hole_barrier_eV": 0.82, "work_of_separation_J_per_m2": 1.02, "shortest_distance_across_A": 2.58, "interface_dipole_eV": -0.51}, "standard_errors": {"electron_barrier_eV": 0.2, "hole_barrier_eV": 0.2, "interface_dipole_eV": 0.2}, "definitions": {"electron_barrier_eV": "The substrate's conduction edge less the Fermi level.", "hole_barrier_eV": "The Fermi level less the substrate's valence edge.", "work_of_separation_J_per_m2": "The energy to part the interface into two relaxed slabs, with the film still strained.", "shortest_distance_across_A": "The shortest distance between an atom of the substrate and one of the film.", "interface_dipole_eV": "How far joining raises the film's levels against the substrate's, from where a common vacuum level puts them.", "standard_errors": "Rough allowances for tied endings, a field in a slab, charge in r²SCAN's bands or a semimetal's gap on the k-mesh. They aren't statistical, and leave out the method's own error."}, "search": ["the learned potential PET-MAD, with D3's dispersion, relaxed 32 placings of 2 pairs of endings, and has a work of separation of 1.14 J/m² for this one", "HfSe₂ ends, before relaxing and in one cell of its face, in Se, Hf at 1.6 Å", "Pd₂Si ends, before relaxing and in one cell of its face, in Pd₃Si₂, Pd₃Si at 1.7 Å"], "other_endings": ["in the same DFT with Pd₂Si ending in Pd₃Si, Pd₃Si₂ at 1.7 Å, which ranks 0.13 J/m² behind: electron barrier 0.19 eV, hole barrier 0.81 eV, dipole −0.38 eV and work of separation 0.90 J/m², with a bare work function of 4.67 eV for Pd₂Si and Pd–Se nearest across (its joined cell's furthest atom, of Si, moved 0.17 Å; less sure, for charge in r²SCAN's own bands)"], "bonding": "shortest distance across 2.58 Å (Pd–Se, the film's atom first); contacts within 1.17 times their covalent radii and 0.7 Å of both atoms' shortest: Pd–Se 8.2 per nm² at 2.58 Å", "structure": {"cell_A": [[0.0, 6.503, 0.0], [-5.632, -3.252, 0.0], [0.0, 0.0, 50.4]], "symbols": "Se Hf Se Se Hf Se Se Hf Se Se Hf Se Se Hf Se Se Hf Se Se Hf Se Se Hf Se Se Hf Se Se Hf Se Se Hf Se Se Hf Se Pd Pd Pd Si Pd Pd Pd Si Si Pd Pd Pd Si Pd Pd Pd Si Si Pd Pd Pd Si Pd Pd Pd Si Si Pd Pd Pd Si Pd Pd Pd Si Si", "substrate_atoms": 36, "positions_from_the_learned_potential_A": [[-1.88, 1.08, 7.07], [-3.76, -0.01, 8.62], [-3.76, 2.17, 10.17], [-1.88, 1.08, 13.28], [-3.75, 0.0, 14.83], [-3.75, 2.17, 16.39], [-1.88, 1.08, 19.47], [-3.75, 0.0, 21.02], [-3.75, 2.17, 22.58], [-1.87, 1.08, 25.63], [-3.75, -0.0, 27.15], [-3.76, 2.17, 28.74], [-3.76, -2.17, 7.07], [-0.0, 6.5, 8.62], [-0.0, 2.17, 10.17], [-3.75, -2.17, 13.28], [0.0, 0.0, 14.83], [-0.0, 2.17, 16.39], [-3.75, -2.17, 19.47], [0.0, 0.0, 21.02], [-0.0, 2.17, 22.58], [-3.75, -2.17, 25.63], [-5.63, -3.25, 27.15], [-5.63, -1.07, 28.74], [-0.0, 4.33, 7.07], [-1.88, 3.25, 8.62], [-1.88, -1.08, 10.17], [-0.0, 4.34, 13.28], [-1.88, 3.25, 14.83], [-1.88, 5.42, 16.39], [-0.0, 4.34, 19.47], [-1.88, 3.25, 21.02], [-1.88, 5.42, 22.58], [-5.62, 1.09, 25.63], [-1.87, 3.25, 27.15], [-1.86, 5.42, 28.74], [-5.57, -2.92, 43.21], [-3.44, -0.11, 43.21], [-2.08, 3.14, 43.21], [-5.57, 1.12, 43.33], [-5.57, -0.63, 41.58], [-1.46, 5.25, 41.58], [-4.06, 1.99, 41.58], [-3.7, -2.13, 41.77], [-1.82, 1.12, 41.77], [-5.58, -2.82, 39.87], [-3.36, -0.16, 39.87], [-2.16, 3.09, 39.87], [-5.58, 1.12, 39.89], [-5.57, -0.61, 38.18], [-1.44, 5.23, 38.18], [-4.08, 1.98, 38.18], [-3.7, -2.13, 38.18], [-1.82, 1.12, 38.18], [-5.57, -2.82, 36.45], [-3.36, -0.16, 36.45], [-2.16, 3.09, 36.45], [-5.58, 1.12, 36.45], [-5.57, -0.6, 34.73], [-1.43, 5.23, 34.73], [-4.09, 1.98, 34.73], [-3.7, -2.13, 34.83], [-1.82, 1.12, 34.83], [-5.57, -2.86, 33.03], [-3.39, -0.14, 33.03], [-2.12, 3.11, 33.03], [-5.57, 1.12, 32.91], [-5.57, -0.67, 31.27], [-1.49, 5.27, 31.27], [-4.01, 2.02, 31.26], [-3.7, -2.13, 31.66], [-1.82, 1.12, 31.67]], "relaxed_positions_A": [[-1.88, 1.08, 7.07], [-3.76, -0.01, 8.62], [-3.76, 2.17, 10.17], [-1.88, 1.08, 13.28], [-3.75, 0.0, 14.83], [-3.75, 2.17, 16.39], [-1.88, 1.08, 19.47], [-3.75, 0.0, 21.02], [-3.75, 2.17, 22.58], [-1.86, 1.09, 25.61], [-3.74, 0.01, 27.14], [-3.74, 2.17, 28.73], [-3.76, -2.17, 7.07], [-0.0, 6.5, 8.62], [-0.0, 2.17, 10.17], [-3.75, -2.17, 13.28], [0.0, 0.0, 14.83], [0.0, 2.17, 16.39], [-3.75, -2.17, 19.47], [0.0, 0.0, 21.02], [0.0, 2.17, 22.58], [-3.74, -2.16, 25.61], [-5.61, -3.25, 27.14], [-5.61, -1.07, 28.73], [-0.0, 4.33, 7.07], [-1.88, 3.25, 8.62], [-1.88, -1.08, 10.17], [0.0, 4.34, 13.28], [-1.88, 3.25, 14.83], [-1.88, 5.42, 16.39], [0.0, 4.34, 19.47], [-1.88, 3.25, 21.02], [-1.88, 5.42, 22.58], [-5.61, 1.09, 25.6], [-1.85, 3.26, 27.14], [-1.85, 5.42, 28.73], [-5.59, -2.93, 43.28], [-3.46, -0.12, 43.28], [-2.1, 3.13, 43.28], [-5.59, 1.11, 43.4], [-5.59, -0.64, 41.65], [-1.48, 5.24, 41.65], [-4.08, 1.98, 41.65], [-3.72, -2.14, 41.84], [-1.84, 1.11, 41.84], [-5.6, -2.83, 39.94], [-3.38, -0.18, 39.94], [-2.18, 3.08, 39.94], [-5.59, 1.11, 39.96], [-5.59, -0.62, 38.25], [-1.46, 5.22, 38.25], [-4.1, 1.97, 38.25], [-3.72, -2.14, 38.25], [-1.84, 1.11, 38.25], [-5.59, -2.84, 36.52], [-3.38, -0.17, 36.52], [-2.18, 3.08, 36.52], [-5.59, 1.11, 36.52], [-5.59, -0.6, 34.79], [-1.45, 5.22, 34.78], [-4.11, 1.97, 34.79], [-3.72, -2.14, 34.9], [-1.84, 1.11, 34.9], [-5.59, -2.89, 33.07], [-3.42, -0.15, 33.07], [-2.13, 3.11, 33.07], [-5.59, 1.11, 32.94], [-5.59, -0.71, 31.29], [-1.54, 5.27, 31.29], [-4.02, 2.02, 31.29], [-3.72, -2.14, 31.74], [-1.84, 1.11, 31.74]], "largest_force_eV_per_A": 0.006}, "notes_on_the_results": {"warnings": ["The Fermi level has reached r²SCAN's own conduction band, whose carriers hold it back, so the barriers are less sure. The edges are read just behind the relaxed atoms."]}, "run_times": ["structure search with the learned potential PET-MAD and D3 (72 atoms): 89 s on 16 vCPUs (AMD EPYC).", "r²SCAN+rVV10 potentials and edges of a bulk crystal in our DFT code (3 atoms): 3 s on 16 vCPUs (AMD EPYC).", "HSE06 band edges of a bulk crystal in our DFT code (3 atoms): 6 s on 16 vCPUs (AMD EPYC).", "r²SCAN+rVV10 relaxation of a slab in our DFT code, 5 runs (36 to 72 atoms): 38 to 511 s each on 16 vCPUs (Intel Xeon).", "r²SCAN+rVV10 single point of a slab in our DFT code, 5 runs (36 to 72 atoms): 50 to 316 s each on 16 vCPUs (AMD EPYC, Intel Xeon)."]}